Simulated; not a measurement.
{"material": "P6/mmm HfB₂(0001) on P-3m1 SrMg₂Bi₂(0001)", "family": "metals on semiconductors and insulators", "design": {"substrate": "SrMg2Bi2", "film": "HfB2", "fit": 1}, "method": "One abrupt interface between two stoichiometric slabs in vacuum, at 0 K, with the film strained to the substrate. Indices are on the axes of each space group's standard setting. Each crystal was relaxed beforehand in r²SCAN+rVV10 in VASP. The learned potential PET-MAD ranked its faces and endings, and with D3 chose the arrangement, and but for magnetic metals and some other magnets set the film's thinning and inner displacements and each slab's far face, which DFT holds as they are. r²SCAN+rVV10 in our DFT code (PAW, 480 eV, dipole correction) relaxed up to 6 Å on each side of the interface, and the same atoms of each slab alone, for up to three pairs of endings. The values are those of the pair with the highest work of separation less the cost of its two cuts, which is the potential's. Band edges are those of the unstrained bulk crystals in HSE06, plus any spin–orbit shift, lined up by the atoms' potentials in each slab's middle, and followed to the interface along any field there. The spin–orbit shifts of SrMg₂Bi₂ are HSE06's own, on that build. They're how far the whole zone's edges move, against the mean potential, when the coupling is turned on.", "check_against_measurements": {"summary": "The barriers were compared with published measurements on 249 pairs, whatever face was measured and with a pair's two barriers related by its measured gap, and were 0.45 eV off for electrons and 0.53 for holes (root mean square), with the largest misses on wide gaps. Their differences between two substrates under one metal beat predicting none, though for electrons only narrowly without the gaps of over 5 eV, but those between two metals on one substrate didn't: they were 0.44 eV off against 0.38, though 70% of those measured at 0.2 eV or more had the right sign. The works were compared with those of 62 pairs, mostly from liquid drops on ceramics or glass and then raised by 28% (the median by which the solid metals' calculated surface energies exceed their liquids' measured surface tensions), and were 0.76 J/m² too high on average, most of all on nitrides, SiC and diamond, and their differences were worse than predicting none (1.04 against 0.54 J/m²). The dipole is unchecked. Where two metals' barriers were calculated to differ by 0.65 eV or more, the measured difference was typically a third of that, so a ranking of metals is the calculation's, and may not hold in real contacts. The 25 electron barriers that were calculated at 0.6 eV or less, with 1.5 eV or more for holes, were 0.5 eV too low on average. About a fifth of the library was added after this comparison: most of its magnets, ordered alloys and semimetals, every crystal of over 24 atoms, and those with Pr, Nd or a noble gas. Eleven electron barriers with those metals, seven of them Cr's, were then 0.77 eV off, or 0.43 without Cr on BN, which was 2.2 eV too low. Three more were stopped unfinished.", "properties": {"electron barrier": {"bar": "missed, with an error in a change of substrate of 0.63 eV, against a bar of 0.40 and 1.31 for predicting no change", "least_change_taken_as_resolved": "0.65 eV"}, "hole barrier": {"bar": "missed, with an error in a change of substrate of 0.80 eV, against a bar of 0.40 and 1.71 for predicting no change", "least_change_taken_as_resolved": "0.8 eV"}}, "failed": {"a barrier's change between two metals on one substrate": "an error of 0.44 eV, against a bar of 0.40 and 0.38 for predicting no change", "work of separation": "an error in a change of 1.04 J/m², against a bar of 0.45 and 0.54 for predicting no change"}}, "known_limit": "Against measurements of liquid metals on crystals with a gap, this method's works of separation did worse than predicting no change. They are those of ideal, clean faces, and can be many times the measured ones, above all on diamond, SiC and nitrides.", "warnings": ["Nothing tests how far the two crystals would react in time, or whether this interface could be grown. Other faces, endings or oxygen contents can give very different values."], "caution": "Some of these results are doubtful; see the notes after them.", "substrate": {"formula": "SrMg2Bi2", "space_group": "P-3m1", "lattice_lengths_A": [4.796, 4.796, 7.939], "face": "(0001)", "cells_in_the_ending": 1, "outer_planes_before_relaxing": "Mg, Bi at 1.0 Å, Sr at 3.0 Å", "on_the_relaxed_bare_face": "each element's outermost atom lies at a depth of 0.0 Å for Mg, 0.6 Å for Bi and 2.7 Å for Sr", "hse06_gap_eV": 0.48, "r2scan_rvv10_gap_without_spin_orbit_coupling_eV": 1.14, "spin_orbit_coupling_included": true, "bare_ionisation_energy_eV": 3.39, "bare_electron_affinity_eV": 2.91}, "film": {"formula": "HfB2", "space_group": "P6/mmm", "lattice_lengths_A": [3.133, 3.133, 3.475], "face": "(0001)", "cells_in_the_ending": 1, "outer_planes_before_relaxing": "Hf, B₂ at 1.7 Å", "on_the_relaxed_bare_face": "each element's outermost atom lies at a depth of 0.0 Å for Hf and 1.7 Å for B", "note": "The lattice lengths are the unstrained crystal's, and the bare levels the strained film's.", "bare_work_function_eV": 4.82}, "fit": "7 cells of HfB₂(0001) on 3 of SrMg₂Bi₂(0001), with [1-540] along [1-100], in 59.8 Å² and 129 atoms; the film is strained by +0.2% and +0.2% in the plane and +0.2% along its normal", "values": {"electron_barrier_eV": -0.2, "hole_barrier_eV": 0.68, "work_of_separation_J_per_m2": 1.95, "shortest_distance_across_A": 2.98, "interface_dipole_eV": 2.11}, "standard_errors": {"work_of_separation_J_per_m2": 0.01, "electron_barrier_eV": 0.5, "hole_barrier_eV": 0.5, "interface_dipole_eV": 0.32, "shortest_distance_across_A": 0.36}, "definitions": {"electron_barrier_eV": "The substrate's conduction edge less the Fermi level.", "hole_barrier_eV": "The Fermi level less the substrate's valence edge.", "work_of_separation_J_per_m2": "The energy to part the interface into two relaxed slabs, with the film still strained.", "shortest_distance_across_A": "The shortest distance between an atom of the substrate and one of the film.", "interface_dipole_eV": "How far joining raises the film's levels against the substrate's, from where a common vacuum level puts them.", "standard_errors": "Rough allowances for tied endings, a field in a slab, charge in r²SCAN's bands or a semimetal's gap on the k-mesh. They aren't statistical, and leave out the method's own error."}, "search": ["the learned potential PET-MAD, with D3's dispersion, relaxed 32 placings of 2 pairs of endings, and has a work of separation of 2.43 J/m² for this one", "SrMg₂Bi₂ ends, before relaxing and in one cell of its face, in Mg, Bi at 1.0 Å, Sr at 3.0 Å", "HfB₂ ends, before relaxing and in one cell of its face, in Hf, B₂ at 1.7 Å"], "other_endings": null, "bonding": "shortest distance across 2.98 Å (Hf–Bi, the film's atom first); contacts within 1.17 times their covalent radii and 0.7 Å of both atoms' shortest: Hf–Bi 15.1 per nm² at 2.98–3.37 Å, Hf–Mg 15.1 per nm² at 2.98–3.19 Å", "structure": {"cell_A": [[0.0, 8.307, 0.0], [-7.194, -4.153, 0.0], [0.0, 0.0, 50.4]], "symbols": "Mg Bi Sr Bi Mg Mg Bi Sr Bi Mg Mg Bi Sr Bi Mg Mg Bi Sr Bi Mg Mg Bi Sr Bi Mg Mg Bi Sr Bi Mg Mg Bi Sr Bi Mg Mg Bi Sr Bi Mg Mg Bi Sr Bi Mg B B Hf B B Hf B B Hf B B Hf B B Hf B B Hf B B Hf B B Hf B B Hf B B Hf B B Hf B B Hf B B Hf B B Hf B B Hf B B Hf B B Hf B B Hf B B Hf B B Hf B B Hf B B Hf B B Hf B B Hf B B Hf B B Hf B B Hf B B Hf", "substrate_atoms": 45, "positions_from_the_learned_potential_A": [[-2.4, 1.39, 7.39], [-4.8, 2.77, 7.96], [-4.79, 0.0, 10.09], [-2.4, 1.38, 12.12], [-4.8, 2.77, 13.08], [-2.4, 1.38, 15.07], [-4.8, 2.77, 16.03], [-4.8, 0.0, 18.05], [-2.4, 1.38, 20.06], [-4.8, 2.77, 21.02], [-2.4, 1.38, 23.01], [-4.8, 2.77, 23.97], [-4.8, -0.0, 25.63], [-1.7, 1.61, 28.5], [-4.67, 1.81, 28.61], [-4.8, -2.77, 7.39], [-0.0, 2.77, 7.96], [-7.19, -4.15, 10.09], [-4.8, -2.77, 12.12], [-0.0, 2.77, 13.08], [-4.8, -2.77, 15.07], [-0.0, 2.77, 16.03], [0.0, 0.0, 18.05], [-4.8, -2.77, 20.06], [-0.0, 2.77, 21.02], [-4.8, -2.77, 23.01], [-0.0, 2.77, 23.97], [-0.0, 8.3, 25.98], [-4.95, 4.82, 28.5], [-6.44, -0.79, 28.61], [-0.0, 5.54, 7.39], [-2.4, -1.38, 7.96], [-2.39, 4.16, 10.09], [-0.0, 5.54, 12.12], [-2.4, 6.92, 13.08], [-0.0, 5.54, 15.07], [-2.4, 6.92, 16.03], [-2.4, 4.15, 18.05], [-0.0, 5.54, 20.06], [-2.4, 6.92, 21.02], [-0.0, 5.54, 23.01], [-2.4, 6.92, 23.97], [-2.4, 4.15, 26.18], [-0.55, 6.04, 28.5], [-3.31, -1.02, 28.61], [-0.69, 4.74, 43.01], [-2.4, 4.15, 43.01], [-2.06, 5.93, 41.41], [-0.69, 4.75, 39.66], [-2.4, 4.15, 39.66], [-2.06, 5.93, 37.94], [-0.69, 4.75, 36.2], [-2.4, 4.15, 36.2], [-2.06, 5.94, 34.48], [-0.69, 4.75, 32.76], [-2.4, 4.15, 32.77], [-2.09, 5.93, 31.09], [-2.74, 2.37, 43.01], [-4.46, 1.78, 43.01], [-4.11, 3.56, 41.41], [-2.74, 2.37, 39.66], [-4.46, 1.78, 39.66], [-4.11, 3.56, 37.94], [-2.74, 2.37, 36.2], [-4.46, 1.78, 36.2], [-4.12, 3.56, 34.48], [-2.74, 2.37, 32.76], [-4.46, 1.78, 32.77], [-4.1, 3.54, 31.09], [-6.85, -2.38, 43.01], [-1.37, 1.18, 43.01], [-1.03, 2.97, 41.41], [-6.85, -2.37, 39.66], [-1.37, 1.19, 39.66], [-1.03, 2.97, 37.94], [-6.85, -2.37, 36.2], [-1.37, 1.19, 36.2], [-1.03, 2.96, 34.48], [-6.86, -2.38, 32.74], [-1.36, 1.18, 32.73], [-1.02, 2.99, 31.09], [-4.8, -0.0, 43.01], [-6.51, -0.6, 43.01], [-6.17, 1.19, 41.41], [-4.8, -0.0, 39.66], [-6.51, -0.59, 39.66], [-6.17, 1.19, 37.94], [-4.8, 0.0, 36.2], [-6.51, -0.59, 36.2], [-6.17, 1.19, 34.48], [-4.8, -0.0, 32.77], [-6.51, -0.6, 32.78], [-6.17, 1.16, 31.09], [-1.71, -0.6, 43.01], [-3.43, -1.19, 43.01], [-3.09, 0.59, 41.41], [-1.72, -0.59, 39.66], [-3.43, -1.19, 39.66], [-3.09, 0.59, 37.94], [-1.72, -0.59, 36.2], [-3.43, -1.19, 36.2], [-3.08, 0.59, 34.48], [-1.71, -0.59, 32.74], [-3.43, -1.19, 32.77], [-3.12, 0.61, 31.09], [-5.82, 2.96, 43.01], [-0.34, 6.52, 43.01], [-0.0, -0.0, 41.41], [-5.83, 2.97, 39.66], [-0.35, 6.53, 39.66], [-0.0, 0.0, 37.94], [-5.83, 2.97, 36.2], [-0.35, 6.53, 36.2], [-0.0, 0.0, 34.46], [-5.84, 2.97, 32.74], [-0.35, 6.54, 32.73], [-0.0, -0.0, 30.93], [-3.77, 5.34, 43.01], [-5.48, 4.74, 43.01], [-5.14, -1.78, 41.41], [-3.77, 5.34, 39.66], [-5.48, 4.75, 39.66], [-5.14, -1.78, 37.94], [-3.77, 5.34, 36.2], [-5.48, 4.75, 36.2], [-5.15, -1.78, 34.48], [-3.78, 5.34, 32.76], [-5.5, 4.74, 32.73], [-5.12, -1.76, 31.09]], "relaxed_positions_A": [[-2.4, 1.39, 7.39], [-4.8, 2.77, 7.96], [-4.79, 0.0, 10.09], [-2.4, 1.38, 12.12], [-4.8, 2.77, 13.08], [-2.4, 1.38, 15.07], [-4.8, 2.77, 16.03], [-4.8, 0.0, 18.05], [-2.4, 1.38, 20.06], [-4.8, 2.77, 21.02], [-2.4, 1.38, 23.01], [-4.8, 2.77, 23.97], [-4.81, 0.01, 25.62], [-1.67, 1.6, 28.55], [-4.66, 1.79, 28.62], [-4.8, -2.77, 7.39], [-0.0, 2.77, 7.96], [-7.19, -4.15, 10.09], [-4.8, -2.77, 12.12], [0.0, 2.77, 13.08], [-4.8, -2.77, 15.07], [0.0, 2.77, 16.03], [0.0, 0.0, 18.05], [-4.8, -2.77, 20.06], [0.0, 2.77, 21.02], [-4.8, -2.77, 23.01], [0.0, 2.77, 23.97], [-0.01, 8.33, 26.03], [-5.0, 4.8, 28.55], [-6.41, -0.76, 28.64], [-0.0, 5.54, 7.39], [-2.4, -1.38, 7.96], [-2.39, 4.16, 10.09], [0.0, 5.54, 12.12], [-2.4, 6.92, 13.08], [0.0, 5.54, 15.07], [-2.4, 6.92, 16.03], [-2.4, 4.15, 18.05], [0.0, 5.54, 20.06], [-2.4, 6.92, 21.02], [0.0, 5.54, 23.01], [-2.4, 6.92, 23.97], [-2.4, 4.16, 26.35], [-0.53, 6.07, 28.48], [-3.32, -1.02, 28.61], [-0.67, 4.73, 43.05], [-2.39, 4.14, 43.05], [-2.05, 5.92, 41.45], [-0.68, 4.73, 39.71], [-2.39, 4.14, 39.71], [-2.05, 5.92, 37.99], [-0.68, 4.73, 36.25], [-2.39, 4.14, 36.25], [-2.04, 5.92, 34.51], [-0.68, 4.74, 32.78], [-2.39, 4.14, 32.78], [-2.06, 5.92, 31.09], [-2.73, 2.36, 43.05], [-4.44, 1.77, 43.05], [-4.1, 3.55, 41.45], [-2.73, 2.36, 39.71], [-4.45, 1.77, 39.71], [-4.1, 3.55, 37.99], [-2.73, 2.36, 36.25], [-4.45, 1.77, 36.25], [-4.11, 3.55, 34.51], [-2.73, 2.36, 32.78], [-4.45, 1.77, 32.8], [-4.1, 3.53, 31.11], [-6.84, -2.39, 43.05], [-1.36, 1.17, 43.05], [-1.02, 2.95, 41.45], [-6.84, -2.39, 39.71], [-1.36, 1.17, 39.71], [-1.02, 2.95, 37.99], [-6.84, -2.39, 36.25], [-1.36, 1.17, 36.25], [-1.02, 2.95, 34.51], [-6.85, -2.4, 32.76], [-1.36, 1.16, 32.76], [-1.0, 2.96, 31.11], [-4.79, -0.02, 43.05], [-6.5, -0.61, 43.05], [-6.16, 1.17, 41.45], [-4.79, -0.01, 39.71], [-6.5, -0.61, 39.71], [-6.16, 1.17, 37.99], [-4.79, -0.01, 36.25], [-6.5, -0.61, 36.25], [-6.16, 1.18, 34.51], [-4.79, -0.01, 32.8], [-6.5, -0.61, 32.8], [-6.15, 1.15, 31.12], [-1.7, -0.61, 43.05], [-3.42, -1.2, 43.05], [-3.08, 0.58, 41.45], [-1.71, -0.61, 39.71], [-3.42, -1.2, 39.71], [-3.08, 0.58, 37.99], [-1.71, -0.61, 36.25], [-3.42, -1.2, 36.25], [-3.07, 0.58, 34.52], [-1.7, -0.6, 32.76], [-3.42, -1.2, 32.79], [-3.11, 0.59, 31.12], [-5.81, 2.95, 43.05], [-0.33, 6.51, 43.05], [0.01, -0.01, 41.45], [-5.82, 2.95, 39.71], [-0.34, 6.51, 39.71], [0.01, -0.01, 37.99], [-5.82, 2.95, 36.25], [-0.34, 6.51, 36.25], [0.01, -0.01, 34.51], [-5.82, 2.96, 32.76], [-0.34, 6.53, 32.76], [0.01, -0.02, 30.96], [-3.76, 5.32, 43.05], [-5.47, 4.73, 43.05], [-5.13, -1.79, 41.45], [-3.76, 5.33, 39.71], [-5.47, 4.73, 39.71], [-5.13, -1.79, 37.99], [-3.76, 5.33, 36.25], [-5.47, 4.73, 36.25], [-5.13, -1.8, 34.52], [-3.76, 5.32, 32.78], [-5.48, 4.73, 32.77], [-5.12, -1.77, 31.13]], "largest_force_eV_per_A": 0.015}, "notes_on_the_results": {"warnings": ["The Fermi level has reached r²SCAN's own conduction band, whose carriers hold it back, so the barriers are less sure. The edges are read just behind the relaxed atoms.", "A negative barrier's size isn't reliable, since the edges were corrected after the charge had settled, and the k-mesh misses the band's extremum. It means that there is little or no barrier, and that the other is about the gap.", "The comparison with measurements had no search of the whole zone, and took every spin–orbit shift from r²SCAN, so it doesn't test how the edges of SrMg₂Bi₂ are found here.", "Another pair of endings ties with the first, in this ranking or in the potential's alone, so its values could have come first."], "why_null": "Values of other_endings that aren't known to be sound are left out."}, "run_times": ["structure search with the learned potential PET-MAD and D3 (129 atoms): 185 s on 16 vCPUs (AMD EPYC).", "r²SCAN+rVV10 potentials and edges of a bulk crystal in our DFT code (5 atoms): 5 s on 16 vCPUs (AMD EPYC).", "HSE06 band edges of a bulk crystal in our DFT code (5 atoms): 10 s on 16 vCPUs (AMD EPYC).", "r²SCAN+rVV10 relaxation of a slab in our DFT code, 5 runs (45 to 129 atoms): 33 to 242 s each on 16 vCPUs (AMD EPYC, Intel Xeon).", "r²SCAN+rVV10 single point of a slab in our DFT code, 2 runs (129 atoms): 575 to 752 s each on 60 vCPUs (AMD EPYC).", "r²SCAN+rVV10 single point of a slab in our DFT code, 3 runs (45 to 84 atoms): 193 to 314 s each on 16 vCPUs (Intel Xeon).", "HSE06 band edges of SrMg₂Bi₂, at listed points and over the zone, in our DFT code (5 atoms): 22 s on 16 vCPUs (Intel Xeon).", "HSE06 band edges of SrMg₂Bi₂ over the zone, without and with spin–orbit coupling, each started from r²SCAN, in our DFT code (5 atoms): 219 s on 16 vCPUs (Intel Xeon)."]}